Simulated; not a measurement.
{"material": "Pn-3m SiC₂N₄(110) on P-4m2 InGaP₂(112) [zincblende (110)]", "family": "junctions of semiconductors and insulators", "design": {"substrate": "InGaP2", "film": "SiC2N4", "fit": 1}, "method": "One abrupt interface between two stoichiometric slabs in vacuum, at 0 K, with the film strained to the substrate. Indices are on the axes of each space group's standard setting. Each crystal was relaxed beforehand in r²SCAN+rVV10 in VASP. The learned potential PET-MAD ranked its faces and endings, and with D3 chose the arrangement, and but for magnetic metals and some other magnets set the film's thinning and inner displacements and each slab's far face, which DFT holds as they are. r²SCAN+rVV10 in our DFT code (PAW, 480 eV, dipole correction) relaxed up to 6 Å on each side of the interface, and the same atoms of each slab alone, for up to three pairs of endings. The values are those of the pair with the highest work of separation less the cost of its two cuts, which is the potential's less what the bare slabs gain in DFT. Band edges are those of the unstrained bulk crystals in HSE06, plus any spin–orbit shift from r²SCAN in VASP, lined up by the atoms' potentials in each slab's middle, and followed to the interface along any field there.", "check_against_measurements": {"summary": "The valence offsets were compared with published measurements on 103 pairs, whatever face was measured, and the conduction offsets on 40, many of them derived from measured gaps. They were 0.91 and 0.93 eV off (root mean square). Half of the valence offsets were within 0.38 eV, but 19 missed by over 1 eV, and the worst by 3.9 eV. Sorted afterwards, those with a face that is said to be made neutral by a partly filled plane, or with a warning of a field, did no better than predicting no change, and those with a gap of over 6 eV were about 1.2 eV off. The work and the dipole are unchecked. About a fifth of the library was added after this comparison: most of its magnets, ordered alloys and semimetals, every crystal of over 24 atoms, and those with Pr, Nd or a noble gas.", "properties": {"valence offset": {"bar": "missed, with a mean error in a change of 0.92 eV, against a bar of 0.35 and 1.76 for predicting no change", "least_change_taken_as_resolved": "0.95 eV"}, "conduction offset": {"bar": "missed, with a mean error in a change of 0.70 eV, against a bar of 0.35 and 1.42 for predicting no change", "least_change_taken_as_resolved": "0.95 eV"}}}, "warnings": ["InGaP₂ is a small ordered cell, which stands for a crystal whose mixed atoms are usually disordered. Its gap and band edges may differ from a random one's by a few tenths of an eV.", "Nothing tests how far the two crystals would react in time, or whether this interface could be grown. Other faces, endings or oxygen contents can give very different values."], "caution": "Some of these results are doubtful; see the notes after them.", "substrate": {"formula": "InGaP2", "space_group": "P-4m2", "lattice_lengths_A": [3.985, 3.985, 5.709], "face": "(112)", "cells_in_the_ending": 1, "outer_planes_before_relaxing": "InGaP₂, InGaP₂ at 2.1 Å", "on_the_relaxed_bare_face": "each element's outermost atom lies at a depth of 0.0 Å for P, 0.7 Å for In and 0.8 Å for Ga", "hse06_gap_eV": 1.78, "r2scan_rvv10_gap_without_spin_orbit_coupling_eV": 1.39, "spin_orbit_coupling_included": true, "bare_ionisation_energy_eV": 5.57, "bare_electron_affinity_eV": 3.79}, "film": {"formula": "SiC2N4", "space_group": "Pn-3m", "lattice_lengths_A": [6.639, 6.639, 6.639], "face": "(110)", "cells_in_the_ending": 1, "outer_planes_before_relaxing": "N, C at 1.0 Å, N at 2.0 Å (the cut goes through a plane of N₂, and leaves it partly filled, with N)", "on_the_relaxed_bare_face": "each element's outermost atom lies at a depth of 0.0 Å for N, 0.0 Å for C and 1.3 Å for Si", "note": "The lattice lengths are the unstrained crystal's, and the bare levels the strained film's.", "hse06_gap_eV": 5.56, "r2scan_rvv10_gap_without_spin_orbit_coupling_eV": 4.79, "spin_orbit_coupling_included": false, "bare_ionisation_energy_eV": 7.26, "bare_electron_affinity_eV": 1.69}, "fit": "2 cells of SiC₂N₄(110) on 3 of InGaP₂(112), with [1-10] along [20-1], in 135.6 Å² and 244 atoms; the film is strained by +4.6% and +4.0% in the plane and −6.8% along its normal", "values": {"valence_offset_eV": -1.78, "conduction_offset_eV": 2.0, "work_of_separation_J_per_m2": 0.03, "shortest_distance_across_A": 1.72, "interface_dipole_eV": -0.09, "alignment": "straddling (type I), with the lower conduction edge in InGaP₂ and the higher valence edge in InGaP₂"}, "standard_errors": {}, "definitions": {"valence_offset_eV": "The film's valence edge less the substrate's.", "conduction_offset_eV": "The film's conduction edge less the substrate's.", "work_of_separation_J_per_m2": "The energy to part the interface into two relaxed slabs, with the film still strained.", "shortest_distance_across_A": "The shortest distance between an atom of the substrate and one of the film.", "interface_dipole_eV": "How far joining raises the film's levels against the substrate's, from where a common vacuum level puts them."}, "search": ["the learned potential PET-MAD, with D3's dispersion, relaxed 32 placings, and has a work of separation of 0.47 J/m² for this one", "InGaP₂ ends, before relaxing and in one cell of its face, in InGaP₂, InGaP₂ at 2.1 Å", "SiC₂N₄ ends, before relaxing and in one cell of its face, in N, C at 1.0 Å, N at 2.0 Å (the cut goes through a plane of N₂, and leaves it partly filled, with N)", "InGaP₂'s indices are on its ordered cell's axes, and its (112) is the (110) face of its parent zincblende"], "other_endings": [], "bonding": "shortest distance across 1.72 Å (N–P, the film's atom first); contacts within 1.17 times their covalent radii and 0.7 Å of both atoms' shortest: N–P 1.5 per nm² at 1.72 Å, N–In 0.7 per nm² at 2.41 Å, Si–Ga 0.7 per nm² at 2.45 Å, Si–In 0.7 per nm² at 2.62 Å", "structure": {"cell_A": [[5.635, 8.022, 0.0], [-11.27, 8.022, 0.0], [0.0, 0.0, 50.4]], "symbols": "P In Ga P P In Ga P P In Ga P P In Ga P P In Ga P P In Ga P P In Ga P P In Ga P P In Ga P P In Ga P P In Ga P P In Ga P P In Ga P P In Ga P P In Ga P P In Ga P P In Ga P P In Ga P P In Ga P P In Ga P P In Ga P P In Ga P P In Ga P P In Ga P P In Ga P P In Ga P P In Ga P P In Ga P P In Ga P P In Ga P P In Ga P P In Ga P P In Ga P N C N Si Si C C N N N N N N C C N N Si Si C C N N N N N N C C N N Si Si C C N N N N N N C C N N Si Si C C N N N N N C N N C N Si Si C C N N N N N N C C N N Si Si C C N N N N N N C C N N Si Si C C N N N N N N C C N N Si Si C C N N N N N C N", "substrate_atoms": 132, "positions_from_the_learned_potential_A": [[-1.46, 9.68, 6.8], [-6.01, 11.84, 7.46], [5.23, 7.75, 7.53], [-7.32, 5.89, 6.96], [-9.87, 7.71, 9.02], [-2.82, 9.8, 8.98], [-2.83, 13.81, 9.05], [-4.22, 11.9, 9.2], [-7.05, 5.73, 11.0], [-5.65, 15.86, 11.13], [-5.65, 11.82, 11.12], [-1.45, 9.91, 11.15], [-4.23, 11.76, 13.02], [-2.82, 13.86, 13.1], [-2.82, 9.84, 13.1], [-9.86, 7.92, 13.19], [-1.41, 9.78, 15.02], [-5.64, 11.88, 15.11], [-5.64, 15.89, 15.11], [-7.04, 5.95, 15.19], [-9.86, 7.8, 17.03], [-2.82, 9.9, 17.11], [-2.82, 13.91, 17.11], [-4.23, 11.99, 17.2], [-7.04, 5.83, 19.03], [-5.64, 15.94, 19.12], [-5.64, 11.93, 19.12], [-1.41, 10.01, 19.2], [-4.23, 11.87, 21.04], [-2.82, 13.96, 21.12], [-2.82, 9.95, 21.12], [-4.23, 8.03, 21.21], [-1.39, 9.88, 23.0], [-5.57, 11.94, 23.18], [-5.63, 16.0, 23.15], [-7.06, 6.05, 23.23], [-9.9, 7.85, 25.08], [-2.78, 9.96, 25.09], [-8.38, 6.0, 25.26], [-4.18, 12.06, 25.32], [-7.25, 5.91, 27.31], [-5.96, 8.02, 26.97], [-5.89, 11.86, 26.97], [-1.08, 10.09, 27.06], [-7.09, 9.68, 6.8], [-0.38, 3.82, 7.46], [-0.4, 7.75, 7.53], [3.95, 5.89, 6.96], [1.4, 7.71, 9.02], [-8.45, 9.8, 8.98], [2.81, 5.79, 9.05], [1.41, 3.87, 9.2], [-7.05, 13.75, 11.0], [-0.02, 7.84, 11.13], [-0.02, 3.8, 11.12], [-7.09, 9.91, 11.15], [1.41, 3.74, 13.02], [2.82, 5.83, 13.1], [-8.45, 9.84, 13.1], [1.41, 7.92, 13.19], [-7.04, 9.78, 15.02], [-0.0, 3.85, 15.11], [0.0, 7.86, 15.11], [-7.04, 13.97, 15.19], [1.41, 7.8, 17.03], [-8.45, 9.9, 17.11], [2.82, 5.89, 17.11], [1.41, 3.97, 17.2], [-7.04, 13.85, 19.03], [-0.0, 7.92, 19.12], [-0.0, 3.91, 19.12], [-7.04, 10.01, 19.2], [1.41, 3.85, 21.04], [2.82, 5.94, 21.12], [-8.45, 9.95, 21.12], [-9.86, 8.03, 21.21], [-7.06, 9.89, 23.02], [-0.03, 3.95, 23.1], [-0.0, 7.96, 23.11], [-6.98, 14.04, 23.16], [1.48, 7.9, 24.99], [-8.51, 9.96, 25.08], [2.83, 5.97, 25.0], [1.4, 4.09, 25.2], [-6.95, 14.0, 26.89], [-11.09, 8.17, 27.31], [-0.46, 4.04, 26.67], [-7.32, 10.1, 27.25], [-1.46, 1.66, 6.8], [-0.38, 11.84, 7.46], [-6.04, 7.75, 7.53], [-1.68, 5.89, 6.96], [-4.23, 7.71, 9.02], [2.82, 9.8, 8.98], [-2.83, 5.79, 9.05], [-4.22, 3.87, 9.2], [-1.42, 5.73, 11.0], [-5.65, 7.84, 11.13], [-0.02, 11.82, 11.12], [-1.45, 1.89, 11.15], [-4.23, 3.74, 13.02], [-2.82, 5.83, 13.1], [2.82, 9.84, 13.1], [-4.23, 7.92, 13.19], [-1.41, 1.76, 15.02], [0.0, 11.88, 15.11], [-5.64, 7.86, 15.11], [-1.41, 5.95, 15.19], [-4.23, 7.8, 17.03], [2.82, 9.9, 17.11], [-2.82, 5.89, 17.11], [-4.23, 3.97, 17.2], [-1.41, 5.83, 19.03], [-5.64, 7.92, 19.12], [-0.0, 11.93, 19.12], [-1.41, 1.99, 19.2], [-4.23, 3.85, 21.04], [-2.82, 5.94, 21.12], [2.82, 9.95, 21.12], [1.41, 8.03, 21.21], [-1.44, 1.86, 23.07], [0.0, 11.99, 23.15], [-5.66, 7.97, 23.12], [-1.42, 6.06, 23.19], [-4.27, 7.92, 25.07], [-2.75, 1.98, 25.27], [-2.89, 5.99, 25.09], [-4.25, 4.05, 25.25], [-1.77, 5.89, 27.12], [-0.14, 7.7, 26.87], [-5.53, 4.29, 27.28], [-1.43, 2.11, 27.41], [0.55, 1.35, 43.6], [-0.52, 1.76, 43.22], [-1.68, 2.16, 42.85], [-2.21, 2.9, 41.49], [-6.87, 12.18, 41.04], [-4.92, 14.08, 41.28], [-7.01, 9.65, 41.53], [-6.05, 13.56, 41.17], [-3.91, 14.68, 41.34], [-6.36, 10.73, 41.62], [-7.56, 8.63, 41.45], [2.85, 4.18, 40.5], [-1.54, 2.38, 40.01], [2.11, 4.93, 39.86], [-0.87, 1.45, 39.64], [1.34, 5.6, 39.26], [-0.23, 0.51, 39.25], [0.43, 6.17, 37.95], [-10.58, 7.96, 37.94], [-7.89, 9.05, 37.95], [-5.07, 13.08, 37.96], [-8.94, 8.45, 37.96], [-6.84, 9.66, 37.95], [-4.89, 14.28, 37.96], [-5.24, 11.88, 37.95], [-0.18, 0.51, 36.6], [1.32, 5.58, 36.63], [-0.84, 1.05, 35.74], [1.95, 5.06, 35.75], [-1.48, 1.59, 34.88], [2.59, 4.52, 34.87], [-2.39, 2.15, 33.57], [-7.77, 11.97, 33.57], [-5.07, 13.06, 33.57], [-7.89, 9.07, 33.58], [-6.12, 12.46, 33.58], [-4.02, 13.67, 33.57], [-7.7, 10.27, 33.58], [-8.06, 7.87, 33.57], [2.78, 4.51, 32.12], [-1.65, 1.61, 32.13], [2.11, 5.46, 31.79], [-0.91, 0.9, 31.52], [1.48, 6.43, 31.44], [-0.19, 0.15, 30.88], [0.28, 6.89, 30.34], [-10.3, 7.67, 29.76], [-7.78, 8.94, 30.26], [-4.94, 12.88, 29.57], [-8.78, 8.29, 30.24], [-6.76, 9.6, 30.39], [-4.62, 13.96, 29.94], [-5.26, 11.76, 29.11], [1.07, 6.86, 28.76], [2.17, 6.37, 28.49], [3.23, 5.88, 28.21], [-5.09, 5.36, 43.6], [-6.15, 5.77, 43.22], [-7.31, 6.17, 42.85], [-7.84, 6.91, 41.49], [-1.23, 8.16, 41.04], [0.72, 10.07, 41.28], [-1.37, 5.64, 41.53], [-0.41, 9.55, 41.17], [1.72, 10.67, 41.34], [-0.73, 6.71, 41.62], [-1.93, 4.61, 41.45], [-2.78, 8.19, 40.5], [-7.17, 6.39, 40.01], [-3.52, 8.94, 39.86], [-6.5, 5.47, 39.64], [-4.3, 9.61, 39.26], [-5.87, 4.52, 39.25], [-5.2, 10.18, 37.95], [-4.95, 3.94, 37.94], [-2.25, 5.03, 37.95], [0.56, 9.07, 37.96], [-3.31, 4.44, 37.96], [-1.21, 5.65, 37.95], [0.75, 10.27, 37.96], [0.39, 7.87, 37.95], [-5.82, 4.52, 36.6], [-4.31, 9.59, 36.63], [-6.47, 5.06, 35.74], [-3.68, 9.07, 35.75], [-7.12, 5.6, 34.88], [-3.05, 8.53, 34.87], [-8.02, 6.17, 33.57], [-2.13, 7.96, 33.57], [0.57, 9.05, 33.57], [-2.26, 5.06, 33.58], [-0.49, 8.45, 33.58], [1.61, 9.66, 33.57], [-2.07, 6.26, 33.58], [-2.43, 3.86, 33.57], [-2.91, 8.54, 32.16], [-7.33, 5.61, 32.13], [-3.58, 9.43, 31.73], [-6.47, 5.48, 31.3], [-4.24, 10.35, 31.25], [-5.62, 5.38, 30.44], [-5.29, 10.2, 29.92], [-4.67, 4.26, 29.58], [-2.06, 5.27, 30.15], [0.27, 9.6, 30.34], [-3.06, 4.63, 29.99], [-1.01, 5.83, 30.38], [0.67, 10.72, 30.23], [-0.2, 8.49, 30.5], [-4.5, 9.11, 28.78], [-3.34, 9.45, 28.5], [-2.22, 9.83, 28.32]], "relaxed_positions_A": [[-1.46, 9.68, 6.8], [-6.01, 11.84, 7.46], [5.23, 7.75, 7.53], [-7.32, 5.89, 6.96], [-9.87, 7.71, 9.02], [-2.82, 9.8, 8.98], [-2.83, 13.81, 9.05], [-4.22, 11.9, 9.2], [-7.05, 5.73, 11.0], [-5.65, 15.86, 11.13], [-5.65, 11.82, 11.12], [-1.45, 9.91, 11.15], [-4.23, 11.76, 13.02], [-2.82, 13.86, 13.1], [-2.82, 9.84, 13.1], [-9.86, 7.92, 13.19], [-1.41, 9.78, 15.02], [-5.64, 11.88, 15.11], [-5.64, 15.89, 15.11], [-7.04, 5.95, 15.19], [-9.86, 7.8, 17.03], [-2.82, 9.9, 17.11], [-2.82, 13.91, 17.11], [-4.23, 11.99, 17.2], [-7.04, 5.83, 19.03], [-5.64, 15.94, 19.12], [-5.64, 11.93, 19.12], [-1.41, 10.01, 19.2], [-4.23, 11.87, 21.04], [-2.82, 13.96, 21.12], [-2.82, 9.95, 21.12], [-4.23, 8.03, 21.21], [-1.39, 9.88, 23.01], [-5.57, 11.93, 23.18], [-5.63, 16.01, 23.15], [-7.06, 6.04, 23.24], [-9.89, 7.85, 25.09], [-2.77, 9.96, 25.1], [-8.37, 5.99, 25.27], [-4.18, 12.06, 25.33], [-7.29, 5.9, 27.36], [-5.98, 8.01, 27.0], [-5.91, 11.83, 26.94], [-1.08, 10.06, 27.08], [-7.09, 9.68, 6.8], [-0.38, 3.82, 7.46], [-0.4, 7.75, 7.53], [3.95, 5.89, 6.96], [1.4, 7.71, 9.02], [-8.45, 9.8, 8.98], [2.81, 5.79, 9.05], [1.41, 3.87, 9.2], [-7.05, 13.75, 11.0], [-0.02, 7.84, 11.13], [-0.02, 3.8, 11.12], [-7.09, 9.91, 11.15], [1.41, 3.74, 13.02], [2.82, 5.83, 13.1], [-8.45, 9.84, 13.1], [1.41, 7.92, 13.19], [-7.04, 9.78, 15.02], [0.0, 3.85, 15.11], [0.0, 7.86, 15.11], [-7.04, 13.97, 15.19], [1.41, 7.8, 17.03], [-8.45, 9.9, 17.11], [2.82, 5.89, 17.11], [1.41, 3.97, 17.2], [-7.04, 13.85, 19.03], [0.0, 7.92, 19.12], [0.0, 3.91, 19.12], [-7.04, 10.01, 19.2], [1.41, 3.85, 21.04], [2.82, 5.94, 21.12], [-8.45, 9.95, 21.12], [-9.86, 8.03, 21.21], [-7.06, 9.89, 23.03], [-0.03, 3.96, 23.1], [0.0, 7.96, 23.11], [-6.97, 14.04, 23.15], [1.49, 7.9, 25.0], [-8.51, 9.96, 25.09], [2.85, 5.97, 24.99], [1.4, 4.09, 25.22], [-6.94, 13.98, 26.9], [-11.13, 8.18, 27.28], [-0.46, 4.04, 26.67], [-7.35, 10.09, 27.28], [-1.46, 1.66, 6.8], [-0.38, 11.84, 7.46], [-6.04, 7.75, 7.53], [-1.68, 5.89, 6.96], [-4.23, 7.71, 9.02], [2.82, 9.8, 8.98], [-2.83, 5.79, 9.05], [-4.22, 3.87, 9.2], [-1.42, 5.73, 11.0], [-5.65, 7.84, 11.13], [-0.02, 11.82, 11.12], [-1.45, 1.89, 11.15], [-4.23, 3.74, 13.02], [-2.82, 5.83, 13.1], [2.82, 9.84, 13.1], [-4.23, 7.92, 13.19], [-1.41, 1.76, 15.02], [0.0, 11.88, 15.11], [-5.64, 7.86, 15.11], [-1.41, 5.95, 15.19], [-4.23, 7.8, 17.03], [2.82, 9.9, 17.11], [-2.82, 5.89, 17.11], [-4.23, 3.97, 17.2], [-1.41, 5.83, 19.03], [-5.64, 7.92, 19.12], [0.0, 11.93, 19.12], [-1.41, 1.99, 19.2], [-4.23, 3.85, 21.04], [-2.82, 5.94, 21.12], [2.82, 9.95, 21.12], [1.41, 8.03, 21.21], [-1.44, 1.86, 23.08], [0.0, 11.98, 23.14], [-5.65, 7.97, 23.13], [-1.43, 6.06, 23.21], [-4.27, 7.92, 25.1], [-2.74, 2.0, 25.28], [-2.9, 5.98, 25.1], [-4.27, 4.04, 25.26], [-1.8, 5.87, 27.15], [-0.16, 7.68, 26.84], [-5.57, 4.28, 27.28], [-1.45, 2.13, 27.46], [0.58, 1.36, 43.6], [-0.49, 1.77, 43.23], [-1.64, 2.17, 42.85], [-2.18, 2.91, 41.5], [-6.84, 12.18, 41.04], [-4.89, 14.09, 41.28], [-6.97, 9.66, 41.53], [-6.02, 13.57, 41.17], [-3.88, 14.69, 41.35], [-6.33, 10.73, 41.62], [-7.53, 8.64, 41.45], [2.88, 4.19, 40.5], [-1.5, 2.39, 40.02], [2.14, 4.94, 39.86], [-0.84, 1.46, 39.64], [1.37, 5.61, 39.26], [-0.2, 0.52, 39.25], [0.46, 6.17, 37.95], [-10.55, 7.96, 37.94], [-7.85, 9.05, 37.95], [-5.04, 13.09, 37.96], [-8.91, 8.46, 37.96], [-6.81, 9.67, 37.95], [-4.85, 14.29, 37.96], [-5.21, 11.89, 37.95], [-0.15, 0.52, 36.61], [1.36, 5.59, 36.63], [-0.8, 1.06, 35.75], [1.98, 5.06, 35.76], [-1.45, 1.6, 34.89], [2.62, 4.53, 34.87], [-2.35, 2.16, 33.57], [-7.73, 11.98, 33.57], [-5.04, 13.07, 33.58], [-7.86, 9.08, 33.59], [-6.09, 12.47, 33.58], [-3.99, 13.68, 33.57], [-7.67, 10.28, 33.58], [-8.03, 7.88, 33.57], [2.81, 4.53, 32.14], [-1.63, 1.62, 32.14], [2.12, 5.46, 31.8], [-0.87, 0.93, 31.51], [1.47, 6.41, 31.43], [-0.14, 0.22, 30.86], [0.27, 6.91, 30.34], [-10.28, 7.71, 29.71], [-7.77, 8.96, 30.28], [-4.93, 12.89, 29.57], [-8.75, 8.27, 30.23], [-6.78, 9.65, 30.43], [-4.63, 13.99, 29.9], [-5.26, 11.77, 29.12], [1.01, 6.84, 28.77], [2.11, 6.35, 28.47], [3.15, 5.86, 28.14], [-5.05, 5.37, 43.6], [-6.12, 5.78, 43.23], [-7.28, 6.18, 42.85], [-7.81, 6.92, 41.5], [-1.2, 8.17, 41.04], [0.75, 10.08, 41.28], [-1.34, 5.65, 41.53], [-0.38, 9.56, 41.17], [1.76, 10.68, 41.35], [-0.69, 6.72, 41.62], [-1.9, 4.62, 41.45], [-2.75, 8.2, 40.5], [-7.14, 6.4, 40.02], [-3.49, 8.95, 39.86], [-6.47, 5.47, 39.64], [-4.27, 9.62, 39.26], [-5.83, 4.53, 39.25], [-5.17, 10.19, 37.95], [-4.92, 3.95, 37.94], [-2.22, 5.04, 37.95], [0.59, 9.08, 37.96], [-3.27, 4.44, 37.96], [-1.17, 5.66, 37.95], [0.78, 10.28, 37.96], [0.42, 7.88, 37.95], [-5.79, 4.53, 36.61], [-4.28, 9.6, 36.63], [-6.44, 5.07, 35.75], [-3.65, 9.08, 35.76], [-7.08, 5.61, 34.89], [-3.02, 8.54, 34.87], [-7.99, 6.17, 33.57], [-2.1, 7.96, 33.57], [0.6, 9.05, 33.58], [-2.22, 5.07, 33.59], [-0.46, 8.46, 33.58], [1.64, 9.67, 33.57], [-2.04, 6.26, 33.58], [-2.39, 3.87, 33.57], [-2.85, 8.56, 32.18], [-7.31, 5.64, 32.13], [-3.56, 9.44, 31.74], [-6.45, 5.51, 31.3], [-4.24, 10.32, 31.26], [-5.63, 5.42, 30.42], [-5.29, 10.21, 29.92], [-4.67, 4.28, 29.56], [-2.08, 5.3, 30.2], [0.28, 9.64, 30.38], [-3.06, 4.64, 30.02], [-1.05, 5.9, 30.44], [0.66, 10.77, 30.29], [-0.16, 8.52, 30.54], [-4.54, 9.09, 28.81], [-3.37, 9.4, 28.51], [-2.24, 9.71, 28.31]], "largest_force_eV_per_A": 0.056}, "notes_on_the_results": {"warnings": ["The slab of SiC₂N₄ carries a field, by which its levels are put 0.25 eV higher at the interface than in its middle. The values are less sure for that.", "Alone, the slab of SiC₂N₄ has states deep in its gap, as a face that isn't fully reconstructed does. Its bare levels, the dipole and the work may therefore be far from a real surface's, and so may the line-up where the crystals hardly bond.", "The joined cell has rearranged, moving an atom of N in SiC₂N₄ by 2.6 Å, and another search could end elsewhere.", "Alone, the slab of SiC₂N₄ has rearranged, moving an atom of N by 3.8 Å. Its bare levels are that slab's, and the work is measured against it.", "In the joined cell, through much of the slab of SiC₂N₄, some distances between neighbours have changed by about 1.0 Å beyond any strain, so it may no longer have the structure that is named."]}, "run_times": ["structure search with the learned potential PET-MAD and D3 (244 atoms): 1,083 s on 16 vCPUs (AMD EPYC).", "r²SCAN+rVV10 potentials and edges of a bulk crystal in our DFT code, 2 runs (4 to 14 atoms): 5 s each on 16 vCPUs (AMD EPYC).", "HSE06 band edges of a bulk crystal in our DFT code, 2 runs (4 to 14 atoms): 7 to 8 s each on 16 vCPUs (AMD EPYC).", "r²SCAN+rVV10 relaxation of a slab in our DFT code, 3 runs (112 to 244 atoms): 111 to 549 s each on 16 vCPUs (AMD EPYC).", "r²SCAN+rVV10 single point of a slab in our DFT code, 3 runs (112 to 244 atoms): 26 to 301 s each on 16 vCPUs (AMD EPYC)."]}